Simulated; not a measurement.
{"material": "amorphous Si₇₃Sc₂₀Ta₇ oxide", "family": "silicate, aluminate and oxynitride glasses", "design": {"Al": 0, "Mg": 0, "Sr": 0, "La": 0, "Y": 0, "Sc": 20, "Ta": 7, "Ti": 0, "nitrogen": 0}, "nominal_atomic_percent": {"Si": 24.87, "Sc": 6.81, "Ta": 2.38, "O": 65.93}, "method": "One small cell of this glass, which a learned potential quenched from the melt. r²SCAN in the DFT code relaxed the atoms without spin, in a cell whose volume the potential had set, and HSE06 was run on the result. A gap lies between a cell's highest filled and lowest empty levels at Γ, so tail and defect states count. The formation energy is from the elements' crystals and O₂ and N₂ molecules, with no correction. The quench is many orders of magnitude faster than any real melt's, and the glass has no hydrogen or pores, so a deposited film may be denser or lighter. This composition may crystallise or unmix when it is really melted.", "check_against_measurements": "None of these values has been checked against measurements.", "atoms_in_the_cell": {"O": 54, "Sc": 6, "Si": 20, "Ta": 2}, "shows_crystalline_order": false, "formation_energy_ev_per_atom": -3.04, "r2scan_gap_ev": 4.181, "hse06_gap_ev": 5.401, "relaxation": {"converged": true, "steps": 12, "energy_change_ev": -0.21, "largest_force_left_ev_per_angstrom": 0.057}, "structure_from_the_learned_potential": {"cubic_cell_side_angstrom": 10.702, "positions_angstrom": {"O": [[4.441, 4.481, 1.154], [8.255, 7.531, 3.468], [1.41, 2.244, 4.921], [7.404, 4.367, 7.682], [4.84, 2.553, 3.174], [1.739, 10.491, 7.225], [10.533, 0.774, 9.105], [9.868, 7.44, 5.496], [8.665, 2.523, 6.175], [9.965, 1.813, 0.732], [2.523, 0.23, 10.068], [4.78, 9.23, 0.665], [10.357, 8.904, 7.801], [4.72, 4.257, 7.498], [4.192, 9.967, 6.885], [1.623, 3.129, 1.099], [0.156, 0.499, 3.428], [3.984, 7.816, 2.845], [6.384, 7.421, 1.561], [8.081, 0.415, 10.249], [0.2, 6.374, 7.481], [7.51, 2.012, 3.295], [2.474, 10.459, 4.712], [8.289, 9.309, 1.554], [0.486, 4.722, 5.291], [6.682, 8.75, 5.862], [6.528, 0.39, 6.956], [3.948, 1.935, 0.43], [6.178, 8.956, 8.421], [4.993, 0.528, 9.158], [5.945, 6.555, 7.278], [3.202, 4.906, 9.55], [2.041, 4.437, 7.286], [0.887, 6.542, 0.917], [4.008, 6.866, 0.381], [9.993, 4.432, 0.918], [5.719, 0.535, 1.881], [8.643, 2.571, 9.023], [10.131, 4.017, 7.636], [10.248, 5.941, 3.125], [8.885, 6.775, 1.023], [0.261, 9.324, 0.017], [2.478, 8.245, 5.679], [2.131, 8.428, 9.12], [2.62, 1.312, 2.71], [0.127, 8.417, 3.28], [5.83, 0.295, 4.452], [5.783, 5.333, 9.641], [10.593, 3.172, 3.095], [8.4, 10.601, 5.008], [2.397, 4.155, 3.409], [8.314, 7.442, 7.594], [3.173, 2.431, 8.564], [2.059, 9.443, 1.886]], "Sc": [[3.527, 0.034, 1.325], [2.278, 8.427, 3.71], [6.717, 10.22, 0.512], [10.469, 9.867, 1.859], [9.061, 1.654, 4.445], [1.951, 8.016, 0.288]], "Si": [[3.275, 4.009, 8.193], [6.91, 10.359, 5.518], [1.054, 3.69, 4.195], [7.937, 7.756, 1.899], [3.615, 1.337, 9.637], [9.808, 7.314, 3.917], [5.426, 10.321, 7.86], [9.861, 7.553, 7.106], [6.018, 5.107, 8.013], [2.732, 9.724, 6.23], [8.67, 3.314, 7.574], [10.221, 5.934, 1.462], [6.025, 1.405, 3.238], [0.548, 4.898, 6.926], [9.293, 1.402, 9.92], [4.408, 5.374, 10.511], [6.805, 7.924, 7.269], [0.044, 3.095, 1.411], [1.629, 0.943, 3.956], [4.811, 7.819, 1.482]], "Ta": [[0.902, 9.869, 8.87], [3.39, 3.171, 2.045]]}}, "structure_relaxed_by_dft": {"cubic_cell_side_angstrom": 10.702, "positions_angstrom": {"O": [[4.463, 4.475, 1.202], [8.194, 7.634, 3.453], [1.365, 2.196, 4.94], [7.415, 4.391, 7.604], [4.918, 2.439, 3.08], [1.749, 10.502, 7.226], [10.411, 0.712, 9.135], [9.711, 7.41, 5.528], [8.67, 2.538, 6.137], [9.992, 1.962, 0.672], [2.459, 0.227, 10.058], [4.573, 9.226, 0.563], [10.337, 8.931, 7.743], [4.727, 4.248, 7.509], [4.192, 9.884, 6.857], [1.696, 3.194, 1.09], [0.144, 0.5, 3.403], [3.975, 7.806, 2.78], [6.413, 7.703, 1.433], [7.987, 0.561, 10.361], [0.213, 6.394, 7.461], [7.568, 1.859, 3.244], [2.457, 10.427, 4.695], [8.382, 9.379, 1.512], [0.551, 4.699, 5.296], [6.731, 8.73, 5.942], [6.492, 0.396, 6.949], [3.949, 1.905, 0.427], [6.177, 8.995, 8.471], [4.919, 0.528, 9.112], [5.923, 6.573, 7.372], [3.239, 4.851, 9.592], [2.055, 4.473, 7.318], [0.952, 6.661, 1.117], [4.102, 6.823, 0.332], [10.091, 4.539, 0.903], [5.72, 0.356, 1.868], [8.599, 2.594, 8.981], [10.134, 4.022, 7.621], [10.149, 5.975, 3.176], [8.931, 6.856, 1.037], [0.306, 9.299, 0.007], [2.441, 8.222, 5.652], [2.047, 8.405, 9.062], [2.602, 1.322, 2.721], [0.103, 8.424, 3.363], [5.876, 0.198, 4.429], [5.832, 5.233, 9.66], [10.666, 3.206, 3.066], [8.432, 10.58, 5.092], [2.483, 4.067, 3.466], [8.312, 7.423, 7.719], [3.136, 2.428, 8.558], [2.013, 9.48, 1.922]], "Sc": [[3.5, 0.036, 1.339], [2.254, 8.366, 3.687], [6.723, 10.125, 0.439], [10.545, 9.832, 1.863], [9.083, 1.591, 4.462], [1.97, 8.065, 0.242]], "Si": [[3.284, 4.004, 8.208], [6.93, 10.331, 5.553], [1.094, 3.648, 4.208], [7.973, 7.853, 1.874], [3.564, 1.327, 9.633], [9.721, 7.352, 3.952], [5.395, 10.324, 7.844], [9.827, 7.545, 7.13], [6.034, 5.086, 8.019], [2.711, 9.701, 6.22], [8.67, 3.323, 7.531], [10.251, 6.015, 1.525], [6.083, 1.267, 3.188], [0.556, 4.905, 6.929], [9.243, 1.473, 9.94], [4.463, 5.319, 10.525], [6.811, 7.921, 7.351], [0.107, 3.18, 1.386], [1.612, 0.918, 3.952], [4.787, 7.859, 1.41]], "Ta": [[0.864, 9.874, 8.843], [3.436, 3.133, 2.058]]}}, "run_times": ["a learned potential's quench at 7 K/ps in LAMMPS, 4 melts to a run, 4 runs (399 to 402 atoms): 4,082 to 4,164 s each on 4 vCPUs (Intel Xeon).", "a learned potential's quench of 6 small cells in LAMMPS (82 atoms): 218 s on 4 vCPUs (AMD EPYC).", "r²SCAN relaxation, 6 runs (77 to 82 atoms): 35 to 86 s each on 16 vCPUs (AMD EPYC, Intel Xeon).", "r²SCAN single point, 6 runs (77 to 82 atoms): 6 to 12 s each on 16 vCPUs (AMD EPYC, Intel Xeon).", "HSE06 single point, 6 runs (77 to 82 atoms): 13 to 29 s each on 16 vCPUs (AMD EPYC, Intel Xeon)."]}